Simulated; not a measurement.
{"reaction": "TaI5 + (CH3)3CNH2 → Ta((CH3)3CNH)I4 + HI", "what": "Protolysis in the gas: the (CH3)3CNH of (CH3)3CNH2 takes the place of I on Ta, and that leaves with its H.", "about": "One reaction of two uncharged molecules in the gas. The first is a precursor for atomic layer or chemical vapour deposition, a fragment of one or the product of its earlier exchanges, and the other a co-reactant, etchant, by-product or radical that it may meet. Such reactions run where doses overlap, and are only analogues of those on a surface. The reaction was listed by rule, so the same pair may react faster in another way, and its molecules may never have been made. Each is taken as a monomer, though some, such as BH3 and many of Al's, dimerise. Formulas show which atoms are joined, and no multiple bonds.", "method": {"program": "PySCF 2.15.1, in Gaussian basis sets with density fitting. Elements beyond Kr have scalar-relativistic core potentials, and lighter ones no relativity.", "search": "The learned potential OrbMol-v2 searched each molecule's shapes, conformers and spins. It sought the path from random guesses with the bonds half made, and by drawing the free molecules together, and followed each saddle down on both sides. Isomers of one complex are taken to interconvert freely.", "structures": "The lowest few forms of each molecule and the lowest path's saddles were relaxed in ωB97X-D3(BJ), in def2-TZVP with def2-SVP on C and H. So were that path's intermediates, and the reactants' complex and the deepest one where the potential binds them by over 34 kJ/mol, in one whole spin. That functional also gave the harmonic vibrations (by finite differences), the dipoles, the Mayer bond orders and the Hirshfeld charges, whose free atoms are spherical, spin-restricted Hartree–Fock ones.", "energies": "Single points on those structures in def2-TZVPD, with no counterpoise correction. ωB97M-V is the main method, and each molecule has the spin that is lowest in it. Open shells are unrestricted, and so is a singlet saddle, pair's complex or molecule with a partly filled d shell, where ωB97X-D3(BJ) finds that lower. Those states were tested for stability only in that functional, from which the others start. The d⁰ molecules of Cr, Ru and Os were tested too, unless a doubt says otherwise, but are taken as open shells only where all four functionals prefer that by 8 kJ/mol or more, since exact exchange favours it. Other singlet molecules are restricted and untested. r²SCAN has no exact exchange, and usually puts barriers too low. Spin–orbit coupling is left out, but for the levels of free O, OH and halogen atoms, which are from separate first-order PBE0 runs in our DFT code.", "thermal_terms": "Ideal gases at 1 bar, of rigid rotors with unscaled harmonic vibrations, each in one conformer. The entropy of modes under about 100 cm⁻¹ is damped by Grimme's formula. All the methods share these terms.", "rates": "Transition-state theory from the free reactants over each saddle, with Eckart's tunnelling. That is in series with their meeting, as hard spheres 5 Å across, and with the products' parting, by detailed balance with such a meeting (or for a single product, with its falling apart at kT/h). They're forward rates, in the limit of high pressure, with any complex in a steady state. An error of 10 kJ/mol changes one eightfold at 300 °C. The shared entropies' error can be tenfold too, and isn't in the spread."}, "known_errors": ["Against measurements on small molecules, ωB97M-V missed three of our five marks. Its reaction enthalpies are off by 7 kJ/mol on average (8%) in 27 cases with no transition metal, which passed, and by 20 (24%) in 14 with one, which missed. Its 16 rates of abstraction are off threefold on average, which passed. Its 12 other rates are off twentyfold, and their changes between like cases by 106%, which missed. The worst are its only two of transition metals: Ti(NMe2)4 with NH3 is ten million times too slow, for no known reason, and Fe(CO)4 with H2, which changes spin, 20,000 times too fast. Its 20 activation energies are off by 7 kJ/mol (42%), which missed. In that order CCSD(T), which lacks that Ti case, is off by 6%, 16%, elevenfold, eightfold and 21%. Four more cases have no calculated rate. Nearly all the rates are of silanes and germanes, and none is of Mo, W, Ru, Rh or Ir, nor of an exchange between centres, a silylation, an addition to an oxo or a transfer of O.", "In 47 random cases with a rate, most of them small, a separate search from other random starts gave one over ten times higher in 1 (2%), by 300,000 times, and over ten times lower in 2.", "DFT refines only the potential's lowest saddle for a stage, unless that fails. "], "molecules": {"TaI5": {"spin": "singlet", "reacting_bonds": ["Ta–I 2.61 Å, order 1.26"], "charges_e": ["Ta +0.34"], "dipole_D": 0.01, "symmetry_number": 6}, "(CH3)3CNH2": {"spin": "singlet", "reacting_bonds": ["H–N 1.02 Å, order 0.99"], "dipole_D": 1.29, "symmetry_number": 1}, "Ta((CH3)3CNH)I4": {"spin": "singlet", "reacting_bonds": ["Ta–N 1.90 Å, order 1.42"], "charges_e": ["Ta +0.45"], "dipole_D": 4.58, "symmetry_number": 1}, "HI": {"spin": "singlet", "reacting_bonds": ["H–I 1.61 Å, order 0.99"], "dipole_D": 0.51, "symmetry_number": 1}}, "reaction_enthalpy_at_298_K_kJ_mol": {"ωB97M-V": -10.1, "PW6B95-D3(BJ)": 7.4, "PBE0-D3(BJ)": 4.8, "r²SCAN-D4": 4.9, "range": "17.5 kJ/mol, of values near zero", "signs": "differ"}, "of_which_zero_point_kJ_mol": -15.2, "reaction_entropy_at_298_K_J_mol_K": -21.0, "ωB97M-V_reaction_free_energy_at_1_bar_kJ_mol": {"100 °C": -1.8, "200 °C": 0.7, "300 °C": 3.1, "400 °C": 5.4}, "paths": [{"whole_spin": "singlet", "tries": 224, "path": "The lowest found. A lower one may exist.", "stages": [{"imaginary_mode_cm-1": "508i", "enthalpy_over_the_free_reactants_at_298_K_kJ_mol": {"ωB97M-V": 34.1, "PW6B95-D3(BJ)": 33.3, "PBE0-D3(BJ)": 31.3, "r²SCAN-D4": 37.3, "range": "6.0 kJ/mol, 18% of their mean size", "signs": "agree"}, "of_which_zero_point_kJ_mol": -12.9, "entropy_at_298_K_J_mol_K": -184.3, "parting": ["Ta–I 3.13 Å, order 0.49", "H–N 1.68 Å, order 0.13"], "forming": ["Ta–N 2.03 Å, order 1.02", "H–I 1.71 Å, order 0.73"], "charge_on_the_first_reactants_atoms_e": -0.02, "structure_Å": "Ta 0.00 0.00 0.00; I -0.87 1.68 1.89; I -1.57 -1.87 1.16; I -2.68 0.72 -1.46; I 2.26 -0.63 1.10; I 0.89 1.98 -1.50; C 0.42 -3.09 -3.12; H 0.80 -3.72 -2.30; H -0.66 -3.30 -3.25; H 0.93 -3.40 -4.05; C 0.67 -1.61 -2.84; C 0.11 -0.77 -3.99; H 0.66 -1.00 -4.92; H 0.21 0.31 -3.79; H -0.96 -0.99 -4.16; C 2.17 -1.38 -2.66; H 2.56 -1.99 -1.84; H 2.40 -0.32 -2.45; H 2.69 -1.66 -3.58; N -0.07 -1.30 -1.57; H -0.64 -2.10 -1.32; H -1.46 -0.40 -1.89"}], "lowest_complexes_found": [{"what": "the reactants' complex", "enthalpy_over_the_free_reactants_at_298_K_kJ_mol": {"ωB97M-V": -112.8, "PW6B95-D3(BJ)": -112.0, "PBE0-D3(BJ)": -108.9, "r²SCAN-D4": -95.0, "range": "17.8 kJ/mol, 17% of their mean size", "signs": "agree"}, "entropy_at_298_K_J_mol_K": -187.9, "parting": ["Ta–I 2.71 Å, order 1.14", "H–N 1.02 Å, order 0.95"], "forming": ["Ta–N 2.38 Å, order 0.39", "H–I 2.96 Å, order 0.00"], "charge_on_the_first_reactants_atoms_e": -0.18}]}], "rates": {"°C": [100, 200, 300, 400], "log10_rate_constant_cm3_per_molecule_and_s": {"ωB97M-V": [-20.9, -19.8, -19.1, -18.5], "PW6B95-D3(BJ)": [-20.7, -19.7, -19.0, -18.4], "PBE0-D3(BJ)": [-20.5, -19.5, -18.8, -18.3], "r²SCAN-D4": [-21.3, -20.1, -19.3, -18.8], "range": [0.8, 0.6, 0.5, 0.5]}, "ωB97M-V_log10_chance_per_collision": [-11.3, -10.3, -9.6, -9.1], "ωB97M-V_limited_at_300_°C_by": "a saddle", "ωB97M-V_tunnelling_factor_at_the_highest_saddle": [1.2, 1.1, 1.1, 1.1]}, "run_times": ["search over shapes, conformers and spins, with the learned potential OrbMol-v2, 4 runs (2 to 20 atoms): 7 to 96 s each on 4 vCPUs (AMD EPYC, Intel Xeon).", "ωB97X-D3(BJ) relaxations and vibrations, and single points in four functionals, in PySCF (6 atoms): 1,069 s on 8 vCPUs (AMD EPYC).", "ωB97X-D3(BJ) relaxations and vibrations, and single points in four functionals, in PySCF, 2 runs (2 to 16 atoms): 11 to 340 s each on 4 vCPUs (AMD EPYC).", "ωB97X-D3(BJ) relaxations and vibrations, and single points in four functionals, in PySCF (20 atoms): 5,417 s on 16 vCPUs (AMD EPYC).", "search for a reaction's path, with the learned potential OrbMol-v2, 2 runs (22 atoms): 1,021 to 1,169 s each on 16 vCPUs (AMD EPYC).", "ωB97X-D3(BJ) saddle search and vibrations, and single points in four functionals, in PySCF (22 atoms): 5,404 s on 16 vCPUs (AMD EPYC).", "ωB97X-D3(BJ) relaxation of a complex, its vibrations, and single points in four functionals, in PySCF (22 atoms): 5,822 s on 16 vCPUs (Intel Xeon)."]}